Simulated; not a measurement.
{"material": "Pcca BiGaO₃(100) on I-42d SiO₂(110)", "family": "junctions of semiconductors and insulators", "design": {"substrate": "SiO2 I-42d", "film": "BiGaO3", "fit": 1}, "method": "One abrupt interface between two stoichiometric slabs in vacuum, at 0 K, with the film strained to the substrate. Indices are on the axes of each space group's standard setting. Each crystal was relaxed beforehand in r²SCAN+rVV10 in VASP. The learned potential PET-MAD ranked its faces and endings, and with D3 chose the arrangement, and but for magnetic metals and some other magnets set the film's thinning and inner displacements and each slab's far face, which DFT holds as they are. r²SCAN+rVV10 in our DFT code (PAW, 480 eV, dipole correction) relaxed up to 6 Å on each side of the interface, and the same atoms of each slab alone, for up to three pairs of endings. The values are those of the pair with the highest work of separation less the cost of its two cuts, which is the potential's less what the bare slabs gain in DFT. That pair's bare substrate is then looked up in a table, made once beforehand, of the slabs that this library's calculations relaxed for the same cut of that face. The lowest in the same cell and on the same k-mesh is taken, unless one on another mesh, or in a smaller cell that tiles this one, is clearly lower. Any with more paired anions is passed over. The table's slab is run as it stands, in this cell and on this k-mesh, and here it's 1.02 J/m² lower than the search's own. So the work of separation, the substrate's bare levels and the dipole are that slab's. The bare film is the search's own, and may not be its lowest. The field that carries the joined cell's band edges to the interface is still fitted with the search's own slab. Band edges are those of the unstrained bulk crystals in HSE06, plus any spin–orbit shift, lined up by the atoms' potentials in each slab's middle, and followed to the interface along any field there. The spin–orbit shifts of BiGaO₃ are HSE06's own, on that build. They're how far the whole zone's edges move, against the mean potential, when the coupling is turned on.", "check_against_measurements": {"summary": "The valence offsets were compared with published measurements on 103 pairs, whatever face was measured, and the conduction offsets on 40, many of them derived from measured gaps. They were 0.91 and 0.93 eV off (root mean square). Half of the valence offsets were within 0.38 eV, but 19 missed by over 1 eV, and the worst by 3.9 eV. Sorted afterwards, those with a face that is said to be made neutral by a partly filled plane, or with a warning of a field, did no better than predicting no change, and those with a gap of over 6 eV were about 1.2 eV off. The work and the dipole are unchecked. About a fifth of the library was added after this comparison: most of its magnets, ordered alloys and semimetals, every crystal of over 24 atoms, and those with Pr, Nd or a noble gas.", "properties": {"valence offset": {"bar": "missed, with a mean error in a change of 0.92 eV, against a bar of 0.35 and 1.76 for predicting no change", "least_change_taken_as_resolved": "0.95 eV"}, "conduction offset": {"bar": "missed, with a mean error in a change of 0.70 eV, against a bar of 0.35 and 1.42 for predicting no change", "least_change_taken_as_resolved": "0.95 eV"}}}, "known_limit": "Our DFT code often warns that a k-mesh, which is shifted off Γ, lacks the crystal's symmetry. For 107 bulk crystals with that warning, the HSE06 gaps were within 0.1 eV of VASP's. Its effect on the slabs is untested.", "warnings": ["Nothing tests how far the two crystals would react in time, or whether this interface could be grown. Other faces, endings or oxygen contents can give very different values."], "caution": "Some of these results are doubtful; see the notes after them.", "substrate": {"formula": "SiO2", "space_group": "I-42d", "lattice_lengths_A": [4.886, 4.886, 7.298], "face": "(110)", "cells_in_the_ending": 1, "outer_planes_before_relaxing": "O, Si at 0.5 Å, O at 1.0 Å, O at 1.7 Å", "on_the_relaxed_bare_face": "each element's outermost atom lies at a depth of 0.0 Å for O and 1.1 Å for Si", "hse06_gap_eV": 7.83, "r2scan_rvv10_gap_without_spin_orbit_coupling_eV": 6.53, "spin_orbit_coupling_included": false, "bare_ionisation_energy_eV": 9.79, "bare_electron_affinity_eV": 1.96}, "film": {"formula": "BiGaO3", "space_group": "Pcca", "lattice_lengths_A": [5.413, 5.143, 9.878], "face": "(100)", "cells_in_the_ending": 1, "outer_planes_before_relaxing": "O, O₂ at 0.5 Å, Bi₂Ga₂ at 1.4 Å, O₂ at 2.2 Å (the cut goes through a plane of O₂, and leaves it partly filled, with O)", "on_the_relaxed_bare_face": "each element's outermost atom lies at a depth of 0.0 Å for Bi, 0.1 Å for O and 1.2 Å for Ga", "note": "The lattice lengths are the unstrained crystal's, and the bare levels the strained film's.", "hse06_gap_eV": 2.87, "r2scan_rvv10_gap_without_spin_orbit_coupling_eV": 2.34, "spin_orbit_coupling_included": true, "bare_ionisation_energy_eV": 6.01, "bare_electron_affinity_eV": 3.14}, "fit": "1 cell of BiGaO₃(100) on 2 of SiO₂(110), with [010] along [1-11], in 50.4 Å² and 136 atoms; the film is strained by +3.1% and −3.7% in the plane and +1.1% along its normal", "values": {"valence_offset_eV": 2.26, "conduction_offset_eV": -2.7, "work_of_separation_J_per_m2": 1.32, "shortest_distance_across_A": 1.62, "interface_dipole_eV": -1.52, "alignment": "straddling (type I), with the lower conduction edge in BiGaO₃ and the higher valence edge in BiGaO₃"}, "standard_errors": {}, "definitions": {"valence_offset_eV": "The film's valence edge less the substrate's.", "conduction_offset_eV": "The film's conduction edge less the substrate's.", "work_of_separation_J_per_m2": "The energy to part the interface into two relaxed slabs, with the film still strained.", "shortest_distance_across_A": "The shortest distance between an atom of the substrate and one of the film.", "interface_dipole_eV": "How far joining raises the film's levels against the substrate's, from where a common vacuum level puts them."}, "search": ["the learned potential PET-MAD, with D3's dispersion, relaxed 32 placings, and has a work of separation of 2.21 J/m² for this one, against its own bare slabs", "SiO₂ ends, before relaxing and in one cell of its face, in O, Si at 0.5 Å, O at 1.0 Å, O at 1.7 Å", "BiGaO₃ ends, before relaxing and in one cell of its face, in O, O₂ at 0.5 Å, Bi₂Ga₂ at 1.4 Å, O₂ at 2.2 Å (the cut goes through a plane of O₂, and leaves it partly filled, with O)"], "other_endings": [], "bonding": "shortest distance across 1.62 Å (O–Si, the film's atom first); contacts within 1.17 times their covalent radii and 0.7 Å of both atoms' shortest: O–Si 2.0 per nm² at 1.62 Å, Ga–O 2.0 per nm² at 1.86 Å", "structure": {"cell_A": [[5.025, 0.0, 0.0], [-0.55, 10.035, 0.0], [0.0, 0.0, 51.2]], "symbols": "O Si O O Si O O Si O O Si O O Si O O Si O O Si O O Si O O Si O O Si O O Si O O Si O O Si O O Si O O Si O O Si O O Si O O Si O O Si O O Si O O Si O O Si O O O O Bi Bi Ga Ga O O O O O O Bi Bi Ga Ga O O O O O O Bi Bi Ga Ga O O O O O O Bi Bi Ga Ga O O O O O O Bi Bi Ga Ga O O O O O O Bi Bi Ga Ga O O O O O O Bi Bi Ga Ga O O O", "substrate_atoms": 66, "positions_from_the_learned_potential_A": [[0.73, 2.08, 6.61], [1.91, 2.48, 7.46], [2.5, 3.94, 7.74], [2.73, 1.49, 8.43], [1.98, 10.01, 8.95], [0.75, 4.74, 9.48], [3.26, 4.74, 10.18], [-0.54, 10.03, 10.71], [0.19, 1.53, 11.19], [0.05, 4.03, 11.95], [-0.14, 2.51, 12.44], [3.38, 2.24, 12.93], [0.86, 2.24, 13.67], [2.38, 2.51, 14.16], [2.56, 4.03, 14.65], [2.7, 1.53, 15.4], [2.51, 0.0, 15.89], [0.73, 4.75, 16.38], [3.24, 4.75, 17.13], [0.0, -0.0, 17.62], [0.19, 1.53, 18.11], [0.05, 4.03, 18.85], [-0.14, 2.51, 19.35], [3.36, 2.18, 19.76], [0.84, 2.27, 20.6], [2.39, 2.51, 20.99], [2.7, 4.02, 21.45], [2.67, 1.52, 22.22], [2.37, 0.07, 22.86], [0.94, 4.55, 23.32], [3.47, 4.53, 23.95], [4.84, 0.66, 24.42], [-0.04, 2.26, 24.19], [0.45, 7.1, 6.61], [1.63, 7.49, 7.46], [2.22, 8.96, 7.74], [2.46, 6.5, 8.43], [2.25, 4.99, 8.95], [0.48, 9.76, 9.48], [2.99, 9.75, 10.18], [-0.26, 5.02, 10.71], [-0.09, 6.55, 11.19], [-0.22, 9.05, 11.95], [-0.41, 7.53, 12.44], [3.1, 7.26, 12.93], [0.59, 7.26, 13.67], [2.1, 7.53, 14.16], [2.29, 9.05, 14.65], [2.43, 6.54, 15.4], [2.24, 5.02, 15.89], [0.45, 9.76, 16.38], [2.96, 9.76, 17.13], [-0.27, 5.02, 17.62], [-0.09, 6.54, 18.11], [-0.22, 9.05, 18.85], [-0.41, 7.53, 19.35], [3.12, 7.31, 19.92], [0.61, 7.22, 20.58], [2.09, 7.47, 21.16], [2.17, 8.96, 21.8], [2.46, 6.44, 22.36], [2.41, 4.89, 22.78], [0.31, 9.98, 23.4], [3.36, 0.05, 24.15], [-0.11, 3.89, 24.36], [0.34, 4.33, 25.86], [1.18, 0.01, 44.04], [3.77, 7.59, 44.24], [0.78, 2.87, 44.45], [2.57, 6.14, 43.46], [2.35, 1.56, 44.59], [-0.01, 2.9, 42.83], [-0.15, 8.63, 43.25], [1.2, 7.49, 42.63], [3.24, 2.46, 42.82], [0.41, 4.5, 41.99], [4.04, 9.17, 41.67], [3.3, 6.39, 41.45], [0.82, 1.79, 41.53], [2.15, 8.16, 40.68], [2.34, 3.1, 40.69], [4.93, 0.54, 40.55], [-0.28, 5.54, 40.64], [0.98, 6.52, 39.77], [3.38, 1.35, 39.94], [4.06, 4.45, 39.28], [0.17, 9.76, 39.1], [3.29, 7.59, 38.75], [1.25, 2.58, 38.73], [2.16, 5.96, 37.89], [2.44, 0.94, 37.89], [-0.15, 3.49, 37.93], [-0.43, 8.51, 37.86], [0.97, 7.59, 37.06], [3.58, 2.56, 37.03], [0.46, 4.62, 36.56], [3.82, 9.52, 36.49], [3.3, 6.53, 35.99], [1.26, 1.53, 36.02], [2.12, 8.18, 35.16], [2.4, 3.16, 35.16], [4.98, 0.61, 35.12], [4.71, 5.63, 35.19], [0.98, 6.55, 34.29], [3.59, 1.52, 34.32], [4.1, 4.5, 33.83], [0.18, 9.63, 33.76], [3.29, 7.59, 33.28], [1.25, 2.58, 33.25], [2.16, 5.96, 32.42], [2.44, 0.94, 32.42], [-0.15, 3.49, 32.45], [-0.43, 8.51, 32.39], [0.97, 7.59, 31.58], [3.58, 2.56, 31.56], [0.51, 4.66, 31.16], [3.78, 9.52, 31.06], [3.32, 6.53, 30.45], [1.17, 1.55, 30.67], [2.11, 8.2, 29.67], [2.33, 3.11, 29.7], [4.98, 0.61, 29.68], [-0.28, 5.61, 29.76], [1.01, 6.46, 28.72], [3.42, 1.31, 28.95], [4.12, 4.32, 28.62], [0.2, 9.4, 28.53], [2.88, 8.04, 27.44], [0.97, 2.19, 28.0], [1.84, 6.25, 26.7], [2.41, 0.91, 27.0], [4.71, 3.27, 27.24], [4.54, 8.66, 26.96], [0.38, 7.44, 25.96], [3.22, 2.69, 26.39], [0.09, 0.26, 25.97]], "relaxed_positions_A": [[0.73, 2.08, 6.61], [1.91, 2.48, 7.46], [2.5, 3.94, 7.74], [2.73, 1.49, 8.43], [1.98, 10.01, 8.95], [0.75, 4.74, 9.48], [3.26, 4.74, 10.18], [-0.54, 10.03, 10.71], [0.19, 1.53, 11.19], [0.05, 4.03, 11.95], [-0.14, 2.51, 12.44], [3.38, 2.24, 12.93], [0.86, 2.24, 13.67], [2.38, 2.51, 14.16], [2.56, 4.03, 14.65], [2.7, 1.53, 15.4], [2.51, 0.0, 15.89], [0.73, 4.75, 16.38], [3.24, 4.75, 17.13], [0.0, 0.0, 17.62], [0.19, 1.53, 18.11], [0.05, 4.03, 18.85], [-0.14, 2.51, 19.35], [3.36, 2.17, 19.75], [0.85, 2.27, 20.59], [2.39, 2.5, 20.99], [2.72, 4.01, 21.43], [2.68, 1.51, 22.22], [2.38, 0.07, 22.86], [0.95, 4.52, 23.3], [3.49, 4.53, 23.93], [4.86, 0.66, 24.42], [-0.04, 2.25, 24.17], [0.45, 7.1, 6.61], [1.63, 7.49, 7.46], [2.22, 8.96, 7.74], [2.46, 6.5, 8.43], [2.25, 4.99, 8.95], [0.48, 9.76, 9.48], [2.99, 9.75, 10.18], [-0.26, 5.02, 10.71], [-0.09, 6.55, 11.19], [-0.22, 9.05, 11.95], [-0.41, 7.53, 12.44], [3.1, 7.26, 12.93], [0.59, 7.26, 13.67], [2.1, 7.53, 14.16], [2.29, 9.05, 14.65], [2.43, 6.54, 15.4], [2.24, 5.02, 15.89], [0.45, 9.76, 16.38], [2.96, 9.76, 17.13], [-0.27, 5.02, 17.62], [-0.09, 6.54, 18.11], [-0.22, 9.05, 18.85], [-0.41, 7.53, 19.35], [3.12, 7.31, 19.91], [0.61, 7.22, 20.57], [2.09, 7.47, 21.16], [2.18, 8.96, 21.79], [2.46, 6.44, 22.35], [2.42, 4.88, 22.77], [0.32, 9.97, 23.39], [3.38, 0.04, 24.14], [-0.1, 3.88, 24.35], [0.35, 4.32, 25.84], [1.17, 0.02, 44.03], [3.76, 7.6, 44.24], [0.77, 2.88, 44.45], [2.57, 6.15, 43.45], [2.34, 1.56, 44.59], [-0.01, 2.91, 42.82], [-0.16, 8.64, 43.24], [1.19, 7.49, 42.63], [3.23, 2.46, 42.82], [0.4, 4.5, 41.99], [4.03, 9.17, 41.67], [3.29, 6.39, 41.45], [0.81, 1.8, 41.53], [2.15, 8.16, 40.68], [2.33, 3.1, 40.69], [4.92, 0.55, 40.54], [-0.29, 5.54, 40.64], [0.98, 6.53, 39.77], [3.37, 1.36, 39.94], [4.05, 4.46, 39.28], [0.17, 9.77, 39.1], [3.28, 7.6, 38.75], [1.24, 2.59, 38.72], [2.15, 5.96, 37.89], [2.43, 0.95, 37.89], [-0.16, 3.49, 37.93], [-0.43, 8.51, 37.86], [0.96, 7.6, 37.06], [3.57, 2.57, 37.03], [0.45, 4.62, 36.56], [3.82, 9.52, 36.49], [3.29, 6.54, 35.99], [1.26, 1.53, 36.01], [2.11, 8.18, 35.16], [2.39, 3.16, 35.15], [4.98, 0.61, 35.12], [4.7, 5.63, 35.19], [0.97, 6.56, 34.29], [3.58, 1.53, 34.32], [4.09, 4.5, 33.82], [0.18, 9.64, 33.75], [3.28, 7.6, 33.28], [1.24, 2.59, 33.25], [2.15, 5.96, 32.42], [2.43, 0.95, 32.42], [-0.16, 3.49, 32.45], [-0.43, 8.51, 32.39], [0.96, 7.6, 31.58], [3.57, 2.57, 31.56], [0.49, 4.66, 31.14], [3.79, 9.53, 31.05], [3.33, 6.55, 30.47], [1.15, 1.57, 30.67], [2.11, 8.22, 29.69], [2.31, 3.13, 29.71], [4.98, 0.62, 29.68], [-0.29, 5.62, 29.75], [1.01, 6.48, 28.73], [3.42, 1.34, 28.94], [4.08, 4.39, 28.57], [0.2, 9.42, 28.53], [2.9, 8.05, 27.46], [0.97, 2.23, 28.01], [1.85, 6.25, 26.73], [2.41, 0.94, 27.01], [4.69, 3.3, 27.23], [4.55, 8.67, 26.97], [0.4, 7.45, 25.98], [3.23, 2.7, 26.36], [0.1, 0.26, 25.97]], "largest_force_eV_per_A": 0.054}, "notes_on_the_results": {"warnings": ["BiGaO₃'s bare levels, and so the dipole, are those of its partly filled plane, and may be far from a real surface's. So may the line-up, where the crystals hardly bond.", "The joined cell has rearranged, moving an atom of O in SiO₂ by 2.4 Å, and another search could end elsewhere.", "Alone, the slab of SiO₂ has rearranged, moving an atom of O by 2.7 Å. Its bare levels are that slab's, and the work is measured against it.", "Alone, the slab of BiGaO₃ has rearranged, moving an atom of Bi by 1.3 Å. Its bare levels are that slab's, and the work is measured against it.", "The method joins the film to the table's slab again only where under 0.5 J/m² of work is left, so this joined cell is the search's own, and may not be the lowest. A lower one would have a higher work, and could have another line-up and dipole.", "The comparison with measurements had each search's own bare slabs and joined cell, so it doesn't test a work that is found this way.", "The comparison with measurements had no search of the whole zone, and took every spin–orbit shift from r²SCAN, so it doesn't test how the edges of BiGaO₃ are found here."]}, "run_times": ["structure search with the learned potential PET-MAD and D3 (136 atoms): 593 s on 16 vCPUs (AMD EPYC).", "r²SCAN+rVV10 potentials and edges of a bulk crystal in our DFT code, 2 runs (6 to 20 atoms): 6 to 7 s each on 16 vCPUs (AMD EPYC).", "HSE06 band edges of a bulk crystal in our DFT code (6 atoms): 8 s on 16 vCPUs (AMD EPYC).", "HSE06 band edges of a bulk crystal in our DFT code (20 atoms): 26 s on 60 vCPUs (AMD EPYC).", "r²SCAN+rVV10 relaxation of a slab in our DFT code, 3 runs (66 to 136 atoms): 46 to 376 s each on 16 vCPUs (Intel Xeon).", "r²SCAN+rVV10 single point of a slab in our DFT code, 3 runs (66 to 136 atoms): 19 to 88 s each on 16 vCPUs (Intel Xeon).", "r²SCAN+rVV10 single point of the table's slab in our DFT code (66 atoms): 19 s on 16 vCPUs (AMD EPYC).", "HSE06 band edges of SiO₂, at listed points and over the zone, in our DFT code (6 atoms): 9 s on 16 vCPUs (AMD EPYC).", "HSE06 band edges of BiGaO₃, at listed points and over the zone, in our DFT code (20 atoms): 25 s on 16 vCPUs (Intel Xeon).", "HSE06 band edges of BiGaO₃ over the zone, without and with spin–orbit coupling, each started from r²SCAN, in our DFT code (20 atoms): 312 s on 16 vCPUs (Intel Xeon)."]}